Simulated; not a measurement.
{"material": "P-1 HfZrO₄(001) [baddeleyite (001)] on I-42d CuBS₂(101)", "family": "junctions of semiconductors and insulators", "design": {"substrate": "CuBS2", "film": "HfZrO4", "fit": 1}, "method": "One abrupt interface between two stoichiometric slabs in vacuum, at 0 K, with the film strained to the substrate. Indices are on the axes of each space group's standard setting. Each crystal was relaxed beforehand in r²SCAN+rVV10 in VASP. The learned potential PET-MAD ranked its faces and endings, and with D3 chose the arrangement, and but for magnetic metals and some other magnets set the film's thinning and inner displacements and each slab's far face, which DFT holds as they are. r²SCAN+rVV10 in our DFT code (PAW, 480 eV, dipole correction) relaxed up to 6 Å on each side of the interface, and the same atoms of each slab alone, for up to three pairs of endings. The values are those of the pair with the highest work of separation less the cost of its two cuts, which is the potential's less what the bare slabs gain in DFT. Band edges are those of the unstrained bulk crystals in HSE06, plus any spin–orbit shift from r²SCAN in VASP, lined up by the atoms' potentials in each slab's middle, and followed to the interface along any field there.", "check_against_measurements": {"summary": "The valence offsets were compared with published measurements on 103 pairs, whatever face was measured, and the conduction offsets on 40, many of them derived from measured gaps. They were 0.91 and 0.93 eV off (root mean square). Half of the valence offsets were within 0.38 eV, but 19 missed by over 1 eV, and the worst by 3.9 eV. Sorted afterwards, those with a face that is said to be made neutral by a partly filled plane, or with a warning of a field, did no better than predicting no change, and those with a gap of over 6 eV were about 1.2 eV off. The work and the dipole are unchecked. About a fifth of the library was added after this comparison: most of its magnets, ordered alloys and semimetals, every crystal of over 24 atoms, and those with Pr, Nd or a noble gas.", "properties": {"valence offset": {"bar": "missed, with a mean error in a change of 0.92 eV, against a bar of 0.35 and 1.76 for predicting no change", "least_change_taken_as_resolved": "0.95 eV"}, "conduction offset": {"bar": "missed, with a mean error in a change of 0.70 eV, against a bar of 0.35 and 1.42 for predicting no change", "least_change_taken_as_resolved": "0.95 eV"}}}, "known_limit": "Our DFT code often warns that a k-mesh, which is shifted off Γ, lacks the crystal's symmetry. For 107 bulk crystals with that warning, the HSE06 gaps were within 0.1 eV of VASP's. Its effect on the slabs is untested.", "warnings": ["HfZrO₄ is a small ordered cell, which stands for a crystal whose mixed atoms are usually disordered. Its gap and band edges may differ from a random one's by a few tenths of an eV.", "Nothing tests how far the two crystals would react in time, or whether this interface could be grown. Other faces, endings or oxygen contents can give very different values."], "caution": "Some of these results are doubtful; see the notes after them.", "substrate": {"formula": "CuBS2", "space_group": "I-42d", "lattice_lengths_A": [4.974, 4.974, 9.012], "face": "(101)", "cells_in_the_ending": 1, "outer_planes_before_relaxing": "S, B at 0.3 Å, S at 0.9 Å, B at 1.4 Å", "on_the_relaxed_bare_face": "each element's outermost atom lies at a depth of 0.0 Å for S, 0.8 Å for B and 2.4 Å for Cu", "hse06_gap_eV": 2.74, "r2scan_rvv10_gap_without_spin_orbit_coupling_eV": 1.91, "spin_orbit_coupling_included": true, "bare_ionisation_energy_eV": 6.38, "bare_electron_affinity_eV": 3.64}, "film": {"formula": "HfZrO4", "space_group": "P-1", "lattice_lengths_A": [5.118, 5.194, 5.295], "face": "(001)", "cells_in_the_ending": 1, "outer_planes_before_relaxing": "O, ZrO at 0.8 Å, HfO at 1.6 Å, O₂ at 2.5 Å (the cut goes through a plane of O₂, and leaves it partly filled, with O)", "on_the_relaxed_bare_face": "each element's outermost atom lies at a depth of 0.0 Å for O, 0.9 Å for Zr and 1.2 Å for Hf", "note": "The lattice lengths are the unstrained crystal's, and the bare levels the strained film's.", "hse06_gap_eV": 5.37, "r2scan_rvv10_gap_without_spin_orbit_coupling_eV": 4.29, "spin_orbit_coupling_included": true, "bare_ionisation_energy_eV": 8.28, "bare_electron_affinity_eV": 2.91}, "fit": "2 cells of HfZrO₄(001) on 2 of CuBS₂(101), with [100] along [010], in 51.2 Å² and 176 atoms; the film is strained by −0.9% and −2.8% in the plane and +1.4% along its normal", "values": {"valence_offset_eV": -2.36, "conduction_offset_eV": 0.27, "work_of_separation_J_per_m2": 1.19, "shortest_distance_across_A": 1.31, "interface_dipole_eV": -0.46, "alignment": "straddling (type I), with the lower conduction edge in CuBS₂ and the higher valence edge in CuBS₂"}, "standard_errors": {}, "definitions": {"valence_offset_eV": "The film's valence edge less the substrate's.", "conduction_offset_eV": "The film's conduction edge less the substrate's.", "work_of_separation_J_per_m2": "The energy to part the interface into two relaxed slabs, with the film still strained.", "shortest_distance_across_A": "The shortest distance between an atom of the substrate and one of the film.", "interface_dipole_eV": "How far joining raises the film's levels against the substrate's, from where a common vacuum level puts them."}, "search": ["the learned potential PET-MAD, with D3's dispersion, relaxed 128 placings of 4 pairs of endings, and has a work of separation of 1.16 J/m² for this one", "CuBS₂ ends, before relaxing and in one cell of its face, in S, B at 0.3 Å, S at 0.9 Å, B at 1.4 Å", "HfZrO₄ ends, before relaxing and in one cell of its face, in O, ZrO at 0.8 Å, HfO at 1.6 Å, O₂ at 2.5 Å (the cut goes through a plane of O₂, and leaves it partly filled, with O)", "HfZrO₄'s indices are on its ordered cell's axes, and its (001) is the (001) face of its parent baddeleyite"], "other_endings": ["in the same DFT with CuBS₂ ending in Cu, S at 0.5 Å, Cu at 1.1 Å, S at 1.9 Å, which ranks 0.28 J/m² behind: valence offset −2.78 eV, conduction offset −0.15 eV, dipole −0.11 eV and work of separation 0.91 J/m², with a bare ionisation energy of 5.60 eV for CuBS₂ and O–Cu nearest across (its joined cell's furthest atom, of O, moved 0.84 Å)", "in the same DFT with CuBS₂ ending in Cu, S at 0.5 Å, Cu at 1.1 Å, S at 1.9 Å and HfZrO₄ ending in O, HfO at 0.8 Å, ZrO at 1.5 Å, O₂ at 2.5 Å (the cut goes through a plane of O₂, and leaves it partly filled, with O), which ranks 0.36 J/m² behind: valence offset −2.79 eV, conduction offset −0.16 eV, dipole −0.01 eV and work of separation 0.88 J/m², with a bare ionisation energy of 5.60 eV for CuBS₂, a bare ionisation energy of 8.38 eV for HfZrO₄ and O–Cu nearest across (its joined cell's furthest atom, of O, moved 0.84 Å)"], "bonding": "shortest distance across 1.31 Å (O–B, the film's atom first); contacts within 1.17 times their covalent radii and 0.7 Å of both atoms' shortest: O–B 3.9 per nm² at 1.31–1.42 Å, Zr–S 3.9 per nm² at 2.68–2.80 Å, Hf–S 3.9 per nm² at 2.70–2.78 Å", "structure": {"cell_A": [[4.974, 0.0, 0.0], [0.0, 10.294, 0.0], [0.0, 0.0, 56.0]], "symbols": "Cu S Cu S B S B S Cu S Cu S B S B S Cu S Cu S B S B S Cu S Cu S B S B S Cu S Cu S B S B S Cu S Cu S B S B S Cu S Cu S B S B S Cu S Cu S B S B S Cu S Cu S B S B S Cu S Cu S B S B S O O Zr Hf O O O O Hf Zr O O O O Zr Hf O O O O Hf Zr O O O O Zr Hf O O O O Hf Zr O O O O Zr Hf O O O O Hf Zr O O O O Zr Hf O O O O Hf Zr O O O O Zr Hf O O O O Hf Zr O O O O Zr Hf O O O O Hf Zr O O O O Zr Hf O O O O Hf Zr O O", "substrate_atoms": 80, "positions_from_the_learned_potential_A": [[2.57, 3.95, 6.98], [4.33, 5.09, 6.83], [0.24, 1.21, 7.8], [1.19, 3.14, 8.35], [4.93, 4.65, 8.59], [3.47, 1.08, 9.16], [2.5, 2.66, 9.72], [3.72, 4.13, 10.03], [4.96, 0.7, 10.81], [1.51, 2.26, 11.35], [4.97, 3.85, 11.89], [3.73, 0.42, 12.67], [2.49, 1.88, 12.98], [3.47, 3.47, 13.53], [2.49, 5.06, 14.07], [1.24, 1.37, 14.39], [0.0, 3.08, 15.16], [1.51, 4.67, 15.7], [2.49, 1.11, 16.25], [3.73, 2.82, 17.02], [2.49, 4.28, 17.34], [0.98, 0.72, 17.88], [0.0, 2.31, 18.43], [1.24, 3.77, 18.74], [2.49, 0.34, 19.51], [3.99, 1.93, 20.06], [2.49, 3.51, 20.6], [1.24, 0.08, 21.38], [0.0, 1.54, 21.69], [0.98, 3.13, 22.24], [0.0, 4.72, 22.79], [3.73, 1.01, 23.1], [2.57, 2.77, 23.83], [4.03, 4.36, 24.46], [4.89, 0.78, 25.03], [1.22, 2.54, 25.6], [0.11, 4.05, 26.16], [3.35, 0.34, 26.74], [1.83, 1.55, 27.01], [3.98, 3.55, 27.64], [0.09, 9.1, 6.98], [1.84, 10.23, 6.83], [2.73, 6.36, 7.8], [3.68, 8.28, 8.35], [2.44, 9.79, 8.59], [0.98, 6.22, 9.16], [0.01, 7.81, 9.72], [1.23, 9.27, 10.03], [2.47, 5.84, 10.81], [4.0, 7.41, 11.35], [2.49, 9.0, 11.89], [1.24, 5.57, 12.67], [0.0, 7.03, 12.98], [0.98, 8.61, 13.53], [0.0, 10.2, 14.07], [3.73, 6.52, 14.39], [2.49, 8.23, 15.16], [3.99, 9.82, 15.7], [0.0, 6.26, 16.25], [1.24, 7.97, 17.02], [0.0, 9.43, 17.34], [3.47, 5.87, 17.88], [2.49, 7.46, 18.43], [3.73, 8.92, 18.74], [0.0, 5.49, 19.51], [1.51, 7.07, 20.06], [0.0, 8.66, 20.6], [3.73, 5.23, 21.38], [2.49, 6.69, 21.69], [3.47, 8.28, 22.24], [2.48, 9.86, 22.78], [1.23, 6.19, 23.06], [0.02, 7.9, 23.85], [1.51, 9.5, 24.42], [2.5, 5.91, 24.85], [3.72, 7.59, 25.67], [2.5, 9.01, 26.05], [1.14, 5.57, 26.55], [0.02, 7.07, 27.07], [1.13, 8.63, 27.33], [1.79, 3.76, 49.17], [4.55, 1.14, 48.85], [3.0, 5.07, 48.26], [0.7, 2.55, 47.97], [4.17, 3.75, 47.45], [2.24, 1.44, 47.06], [1.81, 4.05, 46.57], [4.91, 1.78, 46.03], [3.25, 2.91, 45.63], [1.08, 0.33, 45.24], [4.42, 4.35, 44.86], [2.64, 1.44, 44.27], [2.12, 3.9, 43.96], [0.38, 0.96, 43.26], [3.64, 5.04, 42.98], [1.51, 2.48, 42.55], [4.79, 3.54, 42.26], [3.05, 1.37, 41.56], [2.52, 4.02, 41.33], [0.78, 1.85, 40.62], [4.05, 2.91, 40.33], [1.92, 0.34, 39.91], [0.21, 4.42, 39.63], [3.48, 1.45, 38.91], [2.93, 3.92, 38.68], [1.22, 0.95, 37.96], [4.48, 5.03, 37.68], [2.35, 2.47, 37.25], [0.65, 3.53, 36.96], [3.89, 1.36, 36.26], [3.35, 4.0, 36.03], [1.62, 1.84, 35.32], [4.89, 2.89, 35.03], [2.76, 0.33, 34.61], [1.05, 4.41, 34.33], [4.31, 1.43, 33.57], [3.76, 3.9, 33.42], [2.09, 0.85, 32.58], [0.32, 5.03, 32.38], [3.16, 2.49, 32.04], [1.28, 3.32, 31.82], [4.57, 1.32, 30.86], [4.08, 4.02, 30.76], [2.49, 2.09, 30.09], [0.68, 2.9, 29.79], [3.06, 0.32, 29.51], [1.51, 4.62, 29.39], [1.26, 1.47, 28.18], [1.79, 8.9, 49.17], [4.55, 6.29, 48.85], [3.0, 10.21, 48.26], [0.7, 7.7, 47.97], [4.17, 8.9, 47.45], [2.24, 6.58, 47.06], [1.81, 9.2, 46.57], [4.91, 6.93, 46.03], [3.25, 8.06, 45.63], [1.08, 5.48, 45.24], [4.42, 9.49, 44.86], [2.64, 6.58, 44.27], [2.12, 9.05, 43.96], [0.38, 6.11, 43.26], [3.64, 10.19, 42.98], [1.51, 7.62, 42.55], [4.79, 8.69, 42.26], [3.05, 6.52, 41.56], [2.52, 9.16, 41.33], [0.78, 6.99, 40.62], [4.05, 8.05, 40.33], [1.92, 5.48, 39.91], [0.21, 9.57, 39.63], [3.48, 6.6, 38.91], [2.93, 9.06, 38.68], [1.22, 6.1, 37.96], [4.48, 10.18, 37.68], [2.35, 7.61, 37.25], [0.65, 8.67, 36.96], [3.89, 6.51, 36.26], [3.35, 9.15, 36.03], [1.62, 6.98, 35.32], [4.89, 8.04, 35.03], [2.76, 5.47, 34.61], [1.05, 9.56, 34.33], [4.28, 6.59, 33.6], [3.74, 9.06, 33.37], [2.11, 5.93, 32.58], [0.36, 10.15, 32.29], [3.1, 7.62, 32.03], [1.18, 8.31, 31.97], [4.56, 6.46, 30.95], [3.96, 9.11, 30.67], [2.33, 7.06, 30.04], [0.62, 7.97, 29.88], [3.32, 5.4, 29.42], [1.4, 9.87, 30.06], [4.46, 6.89, 28.36]], "relaxed_positions_A": [[2.57, 3.95, 6.98], [4.33, 5.09, 6.83], [0.24, 1.21, 7.8], [1.19, 3.14, 8.35], [4.93, 4.65, 8.59], [3.47, 1.08, 9.16], [2.5, 2.66, 9.72], [3.72, 4.13, 10.03], [4.96, 0.7, 10.81], [1.51, 2.26, 11.35], [4.97, 3.85, 11.89], [3.73, 0.42, 12.67], [2.49, 1.88, 12.98], [3.47, 3.47, 13.53], [2.49, 5.06, 14.07], [1.24, 1.37, 14.39], [0.0, 3.08, 15.16], [1.51, 4.67, 15.7], [2.49, 1.11, 16.25], [3.73, 2.82, 17.02], [2.49, 4.28, 17.34], [0.98, 0.72, 17.88], [0.0, 2.31, 18.43], [1.24, 3.77, 18.74], [2.49, 0.34, 19.51], [3.99, 1.93, 20.06], [2.49, 3.51, 20.6], [1.24, 0.08, 21.38], [0.0, 1.54, 21.69], [0.98, 3.13, 22.24], [-0.0, 4.72, 22.8], [3.73, 1.01, 23.11], [2.56, 2.76, 23.84], [4.02, 4.34, 24.46], [4.9, 0.75, 25.02], [1.21, 2.52, 25.61], [0.09, 4.02, 26.16], [3.36, 0.33, 26.73], [1.83, 1.52, 27.0], [3.96, 3.52, 27.64], [0.09, 9.1, 6.98], [1.84, 10.23, 6.83], [2.73, 6.36, 7.8], [3.68, 8.28, 8.35], [2.44, 9.79, 8.59], [0.98, 6.22, 9.16], [0.01, 7.81, 9.72], [1.23, 9.27, 10.03], [2.47, 5.84, 10.81], [4.0, 7.41, 11.35], [2.49, 9.0, 11.89], [1.24, 5.57, 12.67], [0.0, 7.03, 12.98], [0.98, 8.61, 13.53], [0.0, 10.2, 14.07], [3.73, 6.52, 14.39], [2.49, 8.23, 15.16], [3.99, 9.82, 15.7], [0.0, 6.26, 16.25], [1.24, 7.97, 17.02], [0.0, 9.43, 17.34], [3.47, 5.87, 17.88], [2.49, 7.46, 18.43], [3.73, 8.92, 18.74], [0.0, 5.49, 19.51], [1.51, 7.07, 20.06], [0.0, 8.66, 20.6], [3.73, 5.23, 21.38], [2.49, 6.69, 21.69], [3.47, 8.28, 22.24], [2.48, 9.85, 22.78], [1.24, 6.18, 23.08], [0.03, 7.91, 23.84], [1.51, 9.49, 24.43], [2.5, 5.89, 24.89], [3.74, 7.59, 25.65], [2.52, 8.99, 26.04], [1.12, 5.55, 26.58], [-0.0, 7.05, 27.07], [1.16, 8.59, 27.33], [1.78, 3.73, 49.16], [4.53, 1.11, 48.84], [2.98, 5.04, 48.25], [0.68, 2.52, 47.96], [4.15, 3.72, 47.44], [2.22, 1.41, 47.05], [1.79, 4.03, 46.56], [4.89, 1.76, 46.02], [3.24, 2.88, 45.62], [1.06, 0.3, 45.23], [4.4, 4.32, 44.85], [2.62, 1.41, 44.26], [2.11, 3.88, 43.95], [0.36, 0.93, 43.25], [3.62, 5.02, 42.97], [1.5, 2.45, 42.54], [4.77, 3.51, 42.25], [3.03, 1.34, 41.55], [2.5, 3.99, 41.32], [0.76, 1.82, 40.61], [4.03, 2.88, 40.32], [1.9, 0.31, 39.9], [0.19, 4.39, 39.62], [3.46, 1.42, 38.9], [2.91, 3.89, 38.67], [1.2, 0.92, 37.95], [4.46, 5.0, 37.67], [2.33, 2.44, 37.24], [0.63, 3.5, 36.95], [3.87, 1.33, 36.25], [3.33, 3.98, 36.02], [1.6, 1.81, 35.31], [4.87, 2.87, 35.02], [2.74, 0.3, 34.6], [1.03, 4.38, 34.32], [4.29, 1.41, 33.58], [3.73, 3.88, 33.42], [2.06, 0.81, 32.58], [0.3, 4.99, 32.36], [3.12, 2.46, 32.04], [1.24, 3.27, 31.85], [4.53, 1.29, 30.86], [4.04, 3.98, 30.76], [2.44, 2.06, 30.11], [0.63, 2.85, 29.77], [2.98, 0.29, 29.51], [1.48, 4.58, 29.48], [1.27, 1.43, 28.18], [1.78, 8.87, 49.16], [4.53, 6.26, 48.84], [2.98, 10.19, 48.25], [0.68, 7.67, 47.96], [4.15, 8.87, 47.44], [2.22, 6.55, 47.05], [1.79, 9.17, 46.56], [4.89, 6.9, 46.02], [3.24, 8.03, 45.62], [1.06, 5.45, 45.23], [4.4, 9.47, 44.85], [2.62, 6.55, 44.26], [2.11, 9.02, 43.95], [0.36, 6.08, 43.25], [3.62, 10.16, 42.97], [1.5, 7.6, 42.54], [4.77, 8.66, 42.25], [3.03, 6.49, 41.55], [2.5, 9.13, 41.32], [0.76, 6.96, 40.61], [4.03, 8.02, 40.32], [1.9, 5.46, 39.9], [0.19, 9.54, 39.62], [3.46, 6.57, 38.9], [2.91, 9.04, 38.67], [1.2, 6.07, 37.95], [4.46, 10.15, 37.67], [2.33, 7.58, 37.24], [0.63, 8.65, 36.95], [3.87, 6.48, 36.25], [3.33, 9.12, 36.02], [1.6, 6.95, 35.31], [4.87, 8.01, 35.02], [2.74, 5.44, 34.6], [1.03, 9.53, 34.32], [4.26, 6.57, 33.6], [3.71, 9.03, 33.37], [2.09, 5.89, 32.57], [0.33, 10.12, 32.28], [3.05, 7.59, 32.03], [1.14, 8.28, 31.98], [4.53, 6.44, 30.95], [3.91, 9.08, 30.67], [2.29, 7.04, 30.04], [0.57, 7.94, 29.88], [3.27, 5.38, 29.43], [1.33, 9.84, 30.1], [4.41, 6.89, 28.36]], "largest_force_eV_per_A": 0.034}, "notes_on_the_results": {"warnings": ["In the slab of HfZrO₄, the elements' potentials have shifted from the bulk's by amounts that differ by 0.26 eV, and their mean places its edges.", "HfZrO₄'s bare levels, and so the dipole, are those of its partly filled plane, and may be far from a real surface's. So may the line-up, where the crystals hardly bond.", "The joined cell has rearranged, moving an atom of O in HfZrO₄ by 1.2 Å, and another search could end elsewhere.", "The crystals have begun to react or mix, and the values include that. These atoms have lost at least half of their shortest bonds to their own crystal, and are bonded to the other: 1 S of CuBS₂ (from B to Zr)."]}, "run_times": ["structure search with the learned potential PET-MAD and D3 (176 atoms): 614 s on 16 vCPUs (AMD EPYC).", "r²SCAN+rVV10 potentials and edges of a bulk crystal in our DFT code, 2 runs (8 to 12 atoms): 5 to 6 s each on 16 vCPUs (AMD EPYC).", "HSE06 band edges of a bulk crystal in our DFT code, 2 runs (8 to 12 atoms): 9 s each on 16 vCPUs (AMD EPYC).", "r²SCAN+rVV10 relaxation of a slab in our DFT code, 7 runs (80 to 176 atoms): 61 to 1,352 s each on 16 vCPUs (AMD EPYC).", "r²SCAN+rVV10 single point of a slab in our DFT code, 7 runs (80 to 176 atoms): 23 to 338 s each on 16 vCPUs (AMD EPYC)."]}